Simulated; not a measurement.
{"material": "R-3m Bi₂Te₃(0001) on Amm2 BaTiO₃(010)", "family": "junctions of semiconductors and insulators", "design": {"substrate": "BaTiO3 Amm2", "film": "Bi2Te3", "fit": 1}, "method": "One abrupt interface between two stoichiometric slabs in vacuum, at 0 K, with the film strained to the substrate. Indices are on the axes of each space group's standard setting. Each crystal was relaxed beforehand in r²SCAN+rVV10 in VASP. The learned potential PET-MAD ranked its faces and endings, and with D3 chose the arrangement, and but for magnetic metals and some other magnets set the film's thinning and inner displacements and each slab's far face, which DFT holds as they are. r²SCAN+rVV10 in our DFT code (PAW, 480 eV, dipole correction) relaxed up to 6 Å on each side of the interface, and the same atoms of each slab alone, for up to three pairs of endings. The values are those of the pair with the highest work of separation less the cost of its two cuts, which is the potential's less what the bare slabs gain in DFT. Band edges are those of the unstrained bulk crystals in HSE06, plus any spin–orbit shift, lined up by the atoms' potentials in each slab's middle, and followed to the interface along any field there. The spin–orbit shifts of Bi₂Te₃ are HSE06's own, on that build. They're how far the whole zone's edges move, against the mean potential, when the coupling is turned on. The spin–orbit shifts of BaTiO₃ are from r²SCAN in VASP.", "check_against_measurements": {"summary": "The valence offsets were compared with published measurements on 103 pairs, whatever face was measured, and the conduction offsets on 40, many of them derived from measured gaps. They were 0.91 and 0.93 eV off (root mean square). Half of the valence offsets were within 0.38 eV, but 19 missed by over 1 eV, and the worst by 3.9 eV. Sorted afterwards, those with a face that is said to be made neutral by a partly filled plane, or with a warning of a field, did no better than predicting no change, and those with a gap of over 6 eV were about 1.2 eV off. The work and the dipole are unchecked. About a fifth of the library was added after this comparison: most of its magnets, ordered alloys and semimetals, every crystal of over 24 atoms, and those with Pr, Nd or a noble gas.", "properties": {"valence offset": {"bar": "missed, with a mean error in a change of 0.92 eV, against a bar of 0.35 and 1.76 for predicting no change", "least_change_taken_as_resolved": "0.95 eV"}, "conduction offset": {"bar": "missed, with a mean error in a change of 0.70 eV, against a bar of 0.35 and 1.42 for predicting no change", "least_change_taken_as_resolved": "0.95 eV"}}}, "known_limit": "Our DFT code often warns that a k-mesh, which is shifted off Γ, lacks the crystal's symmetry. For 107 bulk crystals with that warning, the HSE06 gaps were within 0.1 eV of VASP's. Its effect on the slabs is untested.", "warnings": ["Nothing tests how far the two crystals would react in time, or whether this interface could be grown. Other faces, endings or oxygen contents can give very different values."], "caution": "Some of these results are doubtful; see the notes after them.", "substrate": {"formula": "BaTiO3", "space_group": "Amm2", "lattice_lengths_A": [3.972, 5.668, 5.683], "face": "(010)", "cells_in_the_ending": 1, "outer_planes_before_relaxing": "O, BaTiO at 1.4 Å, O₂ at 2.8 Å (the cut goes through a plane of O₂, and leaves it partly filled, with O)", "on_the_relaxed_bare_face": "each element's outermost atom lies at a depth of 0.0 Å for O, 1.1 Å for Ba and 1.2 Å for Ti", "hse06_gap_eV": 3.52, "r2scan_rvv10_gap_without_spin_orbit_coupling_eV": 2.44, "spin_orbit_coupling_included": true, "bare_ionisation_energy_eV": 6.99, "bare_electron_affinity_eV": 3.48}, "film": {"formula": "Bi2Te3", "space_group": "R-3m", "lattice_lengths_A": [4.393, 4.393, 31.582], "face": "(0001)", "cells_in_the_ending": 1, "outer_planes_before_relaxing": "Te, Bi at 1.7 Å", "on_the_relaxed_bare_face": "each element's outermost atom lies at a depth of 0.0 Å for Te and 1.6 Å for Bi", "note": "The lattice lengths are the unstrained crystal's, and the bare levels the strained film's.", "hse06_gap_eV": 0.08, "r2scan_rvv10_gap_without_spin_orbit_coupling_eV": 0.72, "spin_orbit_coupling_included": true, "bare_ionisation_energy_eV": 5.45, "bare_electron_affinity_eV": 5.37}, "fit": "5 cells of Bi₂Te₃(0001) on 4 of BaTiO₃(010), with [10-10] along [100], in 90.3 Å² and 215 atoms; the film is strained by +4.4% and +3.5% in the plane and −5.3% along its normal", "values": {"valence_offset_eV": 1.73, "conduction_offset_eV": -1.71, "work_of_separation_J_per_m2": 0.33, "shortest_distance_across_A": 3.21, "interface_dipole_eV": 0.19, "alignment": "straddling (type I), with the lower conduction edge in Bi₂Te₃ and the higher valence edge in Bi₂Te₃"}, "standard_errors": {}, "definitions": {"valence_offset_eV": "The film's valence edge less the substrate's.", "conduction_offset_eV": "The film's conduction edge less the substrate's.", "work_of_separation_J_per_m2": "The energy to part the interface into two relaxed slabs, with the film still strained.", "shortest_distance_across_A": "The shortest distance between an atom of the substrate and one of the film.", "interface_dipole_eV": "How far joining raises the film's levels against the substrate's, from where a common vacuum level puts them."}, "search": ["the learned potential PET-MAD, with D3's dispersion, relaxed 32 placings, and has a work of separation of 0.38 J/m² for this one", "BaTiO₃ ends, before relaxing and in one cell of its face, in O, BaTiO at 1.4 Å, O₂ at 2.8 Å (the cut goes through a plane of O₂, and leaves it partly filled, with O)", "Bi₂Te₃ ends, before relaxing and in one cell of its face, in Te, Bi at 1.7 Å"], "other_endings": [], "bonding": "shortest distance across 3.21 Å (Te–O, the film's atom first); contacts within 1.17 times their covalent radii and 0.7 Å of both atoms' shortest: Te–Ba 3.3 per nm² at 3.63–3.79 Å", "structure": {"cell_A": [[-7.943, 0.0, 0.0], [-3.972, -11.367, 0.0], [0.0, 0.0, 64.0]], "symbols": "O Ba Ti O O O Ba Ti O O O Ba Ti O O O Ba Ti O O O Ba Ti O O O Ba Ti O O O Ba Ti O O O Ba Ti O O O Ba Ti O O O Ba Ti O O O Ba Ti O O O Ba Ti O O O Ba Ti O O O Ba Ti O O O Ba Ti O O O Ba Ti O O O Ba Ti O O O Ba Ti O O O Ba Ti O O O Ba Ti O O O Ba Ti O O O Ba Ti O O O Ba Ti O O O Ba Ti O O O Ba Ti O O O Ba Ti O O O Ba Ti O O O Ba Ti O O Te Bi Te Bi Te Te Bi Te Bi Te Te Bi Te Bi Te Te Bi Te Bi Te Te Bi Te Bi Te Te Bi Te Bi Te Te Bi Te Bi Te Te Bi Te Bi Te Te Bi Te Bi Te Te Bi Te Bi Te Te Bi Te Bi Te Te Bi Te Bi Te Te Bi Te Bi Te Te Bi Te Bi Te Te Bi Te Bi Te", "substrate_atoms": 140, "positions_from_the_learned_potential_A": [[-5.96, -4.27, 7.54], [-7.94, -5.68, 8.6], [-5.95, -3.06, 8.78], [-7.95, -2.67, 8.7], [-5.96, -4.17, 10.2], [-5.96, -1.25, 10.08], [-7.94, -2.83, 11.58], [-5.95, -0.08, 11.53], [-7.95, -5.62, 11.53], [-5.96, -1.33, 12.95], [-5.96, -4.17, 12.99], [-7.94, -5.68, 14.39], [-5.96, -2.9, 14.39], [-7.94, -2.76, 14.39], [-5.96, -4.17, 15.78], [-5.96, -1.33, 15.83], [-7.94, -2.83, 17.22], [-5.96, -0.06, 17.22], [-7.94, -5.61, 17.22], [-5.96, -1.33, 18.61], [-5.96, -4.17, 18.66], [-7.94, -5.68, 20.05], [-5.96, -2.9, 20.05], [-7.94, -2.76, 20.05], [-5.95, -4.16, 21.42], [-5.95, -1.34, 21.53], [-7.95, -2.82, 22.86], [-6.02, -0.08, 22.93], [-7.91, -5.61, 22.91], [-5.96, -1.24, 24.38], [-5.94, -4.16, 24.22], [-7.95, -5.67, 25.89], [-5.96, -3.03, 25.64], [-7.94, -2.66, 25.69], [-5.98, -4.23, 26.89], [-1.99, -4.27, 7.54], [-3.97, -5.68, 8.6], [-1.98, -3.06, 8.78], [-3.98, -2.67, 8.7], [-1.99, -4.17, 10.2], [-1.99, -1.25, 10.08], [-3.97, -2.83, 11.58], [-1.98, -0.08, 11.53], [-3.97, -5.62, 11.53], [-1.99, -1.33, 12.95], [-1.99, -4.17, 12.99], [-3.97, -5.68, 14.39], [-1.99, -2.9, 14.39], [-3.97, -2.76, 14.39], [-1.99, -4.17, 15.78], [-1.99, -1.33, 15.83], [-3.97, -2.83, 17.22], [-1.99, -0.06, 17.22], [-3.97, -5.61, 17.22], [-1.99, -1.33, 18.61], [-1.99, -4.17, 18.66], [-3.97, -5.68, 20.05], [-1.99, -2.9, 20.05], [-3.97, -2.76, 20.05], [-1.98, -4.16, 21.42], [-1.98, -1.34, 21.53], [-3.98, -2.82, 22.85], [-2.04, -0.08, 22.93], [-3.94, -5.61, 22.91], [-1.97, -1.24, 24.38], [-1.98, -4.16, 24.23], [-3.97, -5.65, 25.85], [-1.98, -3.03, 25.64], [-3.97, -2.68, 25.72], [-1.96, -4.22, 26.9], [-5.96, -9.95, 7.54], [-7.94, -11.36, 8.6], [-5.95, -8.74, 8.78], [-7.95, -8.35, 8.7], [-5.96, -9.85, 10.2], [-5.96, -6.93, 10.08], [-7.94, -8.51, 11.58], [-5.95, -5.77, 11.53], [-7.95, -11.3, 11.53], [-5.96, -7.01, 12.95], [-5.96, -9.85, 12.99], [-7.94, -11.36, 14.39], [-5.96, -8.58, 14.39], [-7.94, -8.45, 14.39], [-5.96, -9.85, 15.78], [-5.96, -7.01, 15.83], [-7.94, -8.52, 17.22], [-5.96, -5.74, 17.22], [-7.94, -11.29, 17.22], [-5.96, -7.01, 18.61], [-5.96, -9.85, 18.66], [-7.94, -11.36, 20.05], [-5.96, -8.58, 20.05], [-7.94, -8.45, 20.05], [-5.95, -9.84, 21.42], [-5.95, -7.02, 21.53], [-7.96, -8.51, 22.86], [-6.02, -5.76, 22.93], [-7.91, -11.29, 22.92], [-5.94, -6.92, 24.38], [-5.94, -9.84, 24.23], [-7.95, -11.35, 25.84], [-5.97, -8.72, 25.64], [-7.93, -8.35, 25.69], [-5.98, -9.92, 26.9], [-9.93, -9.95, 7.54], [-11.91, -11.36, 8.6], [-9.92, -8.74, 8.78], [-3.98, -8.35, 8.7], [-9.93, -9.85, 10.2], [-9.93, -6.93, 10.08], [-3.97, -8.51, 11.58], [-9.92, -5.77, 11.53], [-3.97, -11.3, 11.53], [-9.93, -7.01, 12.95], [-9.93, -9.85, 12.99], [-3.97, -11.36, 14.39], [-9.93, -8.58, 14.39], [-3.97, -8.45, 14.39], [-9.93, -9.85, 15.78], [-9.93, -7.01, 15.83], [-3.97, -8.52, 17.22], [-9.93, -5.74, 17.22], [-3.97, -11.29, 17.22], [-9.93, -7.01, 18.61], [-9.93, -9.85, 18.66], [-3.97, -11.36, 20.05], [-9.93, -8.58, 20.05], [-3.97, -8.45, 20.05], [-9.93, -9.84, 21.42], [-9.92, -7.02, 21.53], [-3.98, -8.51, 22.86], [-2.05, -5.76, 22.93], [-11.89, -11.29, 22.9], [-9.93, -6.92, 24.37], [-9.93, -9.84, 24.23], [-3.98, -11.36, 25.95], [-9.93, -8.72, 25.65], [-3.96, -8.35, 25.75], [-9.9, -9.92, 26.9], [-5.26, -2.57, 56.46], [-6.59, -4.84, 54.84], [-7.92, -2.57, 52.85], [-5.29, -2.57, 50.9], [-6.62, -4.85, 49.27], [-7.92, -2.58, 46.45], [-9.25, -4.85, 44.82], [-6.61, -4.85, 42.88], [-7.94, -2.57, 40.93], [-9.27, -4.85, 39.31], [-6.6, -4.85, 36.48], [-7.93, -2.58, 34.86], [-5.29, -2.59, 32.91], [-6.62, -4.84, 30.89], [-7.95, -2.48, 29.28], [-9.23, -4.85, 56.46], [-2.62, -7.12, 54.84], [-3.95, -4.85, 52.85], [-9.26, -4.85, 50.9], [-2.65, -7.12, 49.27], [-3.95, -4.85, 46.45], [-5.28, -7.12, 44.82], [-2.64, -7.12, 42.88], [-3.97, -4.85, 40.93], [-5.3, -7.12, 39.31], [-2.63, -7.12, 36.48], [-3.96, -4.85, 34.86], [-9.26, -4.86, 32.93], [-2.63, -7.14, 30.99], [-3.97, -4.9, 29.41], [-9.23, -9.39, 56.46], [-6.59, -0.3, 54.84], [-3.95, -9.39, 52.85], [-9.26, -9.39, 50.9], [-6.62, -0.3, 49.27], [-3.95, -9.4, 46.45], [-1.31, -0.3, 44.82], [-6.61, -0.3, 42.88], [-3.97, -9.39, 40.93], [-1.32, -0.3, 39.31], [-6.6, -0.3, 36.48], [-3.96, -9.4, 34.86], [-9.25, -9.4, 32.95], [-6.65, -0.3, 30.98], [-3.97, -9.38, 29.36], [-5.26, -7.12, 56.46], [-6.59, -9.39, 54.84], [-7.92, -7.12, 52.85], [-5.29, -7.12, 50.9], [-6.62, -9.4, 49.27], [-7.92, -7.12, 46.45], [-9.25, -9.4, 44.82], [-6.61, -9.4, 42.88], [-7.94, -7.12, 40.93], [-9.27, -9.4, 39.31], [-6.6, -9.4, 36.48], [-7.93, -7.12, 34.86], [-5.32, -7.09, 32.87], [-6.57, -9.4, 30.91], [-7.96, -7.12, 29.31], [-1.29, -0.3, 56.46], [-2.62, -2.57, 54.84], [-3.95, -0.3, 52.85], [-1.32, -0.3, 50.9], [-2.65, -2.58, 49.27], [-3.95, -0.3, 46.45], [-5.28, -2.58, 44.82], [-2.64, -2.58, 42.88], [-3.97, -0.3, 40.93], [-5.3, -2.58, 39.31], [-2.63, -2.58, 36.48], [-3.96, -0.3, 34.86], [-1.36, -0.29, 32.9], [-2.59, -2.59, 30.94], [-3.99, -0.35, 29.42]], "relaxed_positions_A": [[-5.96, -4.27, 7.54], [-7.94, -5.68, 8.6], [-5.95, -3.06, 8.78], [-7.95, -2.67, 8.7], [-5.96, -4.17, 10.2], [-5.96, -1.25, 10.08], [-7.94, -2.83, 11.58], [-5.95, -0.08, 11.53], [-7.95, -5.62, 11.53], [-5.96, -1.33, 12.95], [-5.96, -4.17, 12.99], [-7.94, -5.68, 14.39], [-5.96, -2.9, 14.39], [-7.94, -2.76, 14.39], [-5.96, -4.17, 15.78], [-5.96, -1.33, 15.83], [-7.94, -2.83, 17.22], [-5.96, -0.06, 17.22], [-7.94, -5.61, 17.22], [-5.96, -1.33, 18.61], [-5.96, -4.17, 18.66], [-7.94, -5.68, 20.05], [-5.96, -2.9, 20.05], [-7.94, -2.76, 20.05], [-5.95, -4.16, 21.43], [-5.95, -1.33, 21.53], [-7.95, -2.81, 22.86], [-6.01, -0.07, 22.91], [-7.92, -5.6, 22.91], [-5.95, -1.23, 24.37], [-5.94, -4.15, 24.23], [-7.95, -5.64, 25.84], [-5.96, -3.02, 25.64], [-7.94, -2.65, 25.69], [-5.98, -4.22, 26.9], [-1.99, -4.27, 7.54], [-3.97, -5.68, 8.6], [-1.98, -3.06, 8.78], [-3.98, -2.67, 8.7], [-1.99, -4.17, 10.2], [-1.99, -1.25, 10.08], [-3.97, -2.83, 11.58], [-1.98, -0.08, 11.53], [-3.97, -5.62, 11.53], [-1.99, -1.33, 12.95], [-1.99, -4.17, 12.99], [-3.97, -5.68, 14.39], [-1.99, -2.9, 14.39], [-3.97, -2.76, 14.39], [-1.99, -4.17, 15.78], [-1.99, -1.33, 15.83], [-3.97, -2.83, 17.22], [-1.99, -0.06, 17.22], [-3.97, -5.61, 17.22], [-1.99, -1.33, 18.61], [-1.99, -4.17, 18.66], [-3.97, -5.68, 20.05], [-1.99, -2.9, 20.05], [-3.97, -2.76, 20.05], [-1.98, -4.16, 21.43], [-1.98, -1.33, 21.53], [-3.98, -2.81, 22.86], [-2.03, -0.07, 22.91], [-3.94, -5.6, 22.91], [-1.98, -1.23, 24.37], [-1.98, -4.15, 24.23], [-3.97, -5.64, 25.82], [-1.99, -3.02, 25.65], [-3.97, -2.66, 25.72], [-1.96, -4.22, 26.9], [-5.96, -9.95, 7.54], [-7.94, -11.36, 8.6], [-5.95, -8.74, 8.78], [-7.95, -8.35, 8.7], [-5.96, -9.85, 10.2], [-5.96, -6.93, 10.08], [-7.94, -8.51, 11.58], [-5.95, -5.77, 11.53], [-7.95, -11.3, 11.53], [-5.96, -7.01, 12.95], [-5.96, -9.85, 12.99], [-7.94, -11.36, 14.39], [-5.96, -8.58, 14.39], [-7.94, -8.45, 14.39], [-5.96, -9.85, 15.78], [-5.96, -7.01, 15.83], [-7.94, -8.52, 17.22], [-5.96, -5.74, 17.22], [-7.94, -11.29, 17.22], [-5.96, -7.01, 18.61], [-5.96, -9.85, 18.66], [-7.94, -11.36, 20.05], [-5.96, -8.58, 20.05], [-7.94, -8.45, 20.05], [-5.95, -9.85, 21.43], [-5.95, -7.02, 21.53], [-7.95, -8.5, 22.86], [-6.01, -5.75, 22.91], [-7.92, -11.28, 22.91], [-5.95, -6.91, 24.37], [-5.94, -9.83, 24.23], [-7.95, -11.32, 25.8], [-5.96, -8.7, 25.65], [-7.94, -8.34, 25.69], [-5.97, -9.91, 26.9], [-9.93, -9.95, 7.54], [-11.91, -11.36, 8.6], [-9.92, -8.74, 8.78], [-3.98, -8.35, 8.7], [-9.93, -9.85, 10.2], [-9.93, -6.93, 10.08], [-3.97, -8.51, 11.58], [-9.92, -5.77, 11.53], [-3.97, -11.3, 11.53], [-9.93, -7.01, 12.95], [-9.93, -9.85, 12.99], [-3.97, -11.36, 14.39], [-9.93, -8.58, 14.39], [-3.97, -8.45, 14.39], [-9.93, -9.85, 15.78], [-9.93, -7.01, 15.83], [-3.97, -8.52, 17.22], [-9.93, -5.74, 17.22], [-3.97, -11.29, 17.22], [-9.93, -7.01, 18.61], [-9.93, -9.85, 18.66], [-3.97, -11.36, 20.05], [-9.93, -8.58, 20.05], [-3.97, -8.45, 20.05], [-9.93, -9.85, 21.43], [-9.92, -7.02, 21.53], [-3.98, -8.49, 22.86], [-2.04, -5.75, 22.91], [-11.89, -11.28, 22.91], [-9.93, -6.91, 24.37], [-9.93, -9.83, 24.24], [-3.98, -11.33, 25.85], [-9.93, -8.7, 25.65], [-3.97, -8.33, 25.74], [-9.91, -9.91, 26.9], [-5.27, -2.57, 56.52], [-6.6, -4.84, 54.9], [-7.93, -2.57, 52.91], [-5.3, -2.57, 50.96], [-6.63, -4.84, 49.33], [-7.93, -2.57, 46.51], [-9.26, -4.84, 44.88], [-6.62, -4.85, 42.94], [-7.95, -2.57, 40.99], [-9.27, -4.84, 39.37], [-6.61, -4.85, 36.54], [-7.94, -2.57, 34.92], [-5.3, -2.58, 32.95], [-6.6, -4.84, 30.94], [-7.95, -2.51, 29.32], [-9.24, -4.84, 56.52], [-2.63, -7.11, 54.9], [-3.96, -4.84, 52.91], [-9.27, -4.84, 50.96], [-2.66, -7.12, 49.33], [-3.96, -4.85, 46.51], [-5.29, -7.12, 44.88], [-2.64, -7.12, 42.94], [-3.97, -4.84, 40.99], [-5.3, -7.12, 39.37], [-2.63, -7.12, 36.54], [-3.96, -4.84, 34.92], [-9.25, -4.85, 32.97], [-2.65, -7.13, 31.02], [-3.96, -4.88, 29.42], [-9.24, -9.39, 56.52], [-6.6, -0.29, 54.9], [-3.96, -9.39, 52.91], [-9.27, -9.39, 50.96], [-6.63, -0.3, 49.33], [-3.96, -9.39, 46.51], [-1.32, -0.3, 44.88], [-6.62, -0.3, 42.94], [-3.97, -9.39, 40.99], [-1.33, -0.3, 39.37], [-6.61, -0.3, 36.54], [-3.96, -9.39, 34.92], [-9.25, -9.4, 32.99], [-6.64, -0.3, 31.0], [-3.96, -9.37, 29.36], [-5.27, -7.12, 56.52], [-6.6, -9.39, 54.9], [-7.93, -7.12, 52.91], [-5.3, -7.11, 50.96], [-6.63, -9.39, 49.33], [-7.93, -7.12, 46.51], [-9.26, -9.39, 44.88], [-6.62, -9.39, 42.94], [-7.95, -7.11, 40.99], [-9.27, -9.39, 39.37], [-6.61, -9.39, 36.54], [-7.94, -7.12, 34.92], [-5.31, -7.11, 32.92], [-6.56, -9.39, 30.93], [-7.94, -7.12, 29.33], [-1.29, -0.3, 56.52], [-2.63, -2.57, 54.9], [-3.96, -0.3, 52.91], [-1.33, -0.3, 50.96], [-2.66, -2.57, 49.33], [-3.96, -0.3, 46.51], [-5.29, -2.57, 44.88], [-2.64, -2.57, 42.94], [-3.97, -0.3, 40.99], [-5.3, -2.57, 39.37], [-2.63, -2.57, 36.54], [-3.96, -0.3, 34.92], [-1.34, -0.29, 32.93], [-2.6, -2.58, 30.99], [-3.98, -0.35, 29.41]], "largest_force_eV_per_A": 0.066}, "notes_on_the_results": {"warnings": ["BaTiO₃'s bare levels, and so the dipole, are those of its partly filled plane, and may be far from a real surface's. So may the line-up, where the crystals hardly bond.", "Spin–orbit coupling may close or invert Bi₂Te₃'s gap, so its edges may be out by a few tenths of an eV.", "The comparison with measurements had no search of the whole zone, and took every spin–orbit shift from r²SCAN, so it doesn't test how the edges of Bi₂Te₃ are found here."]}, "run_times": ["structure search with the learned potential PET-MAD and D3 (215 atoms): 631 s on 16 vCPUs (AMD EPYC).", "r²SCAN+rVV10 potentials and edges of a bulk crystal in our DFT code, 2 runs (5 atoms): 7 to 17 s each on 16 vCPUs (AMD EPYC, Intel Xeon).", "HSE06 band edges of a bulk crystal in our DFT code, 2 runs (5 atoms): 10 to 19 s each on 16 vCPUs (AMD EPYC, Intel Xeon).", "r²SCAN+rVV10 relaxation of a slab in our DFT code, 3 runs (75 to 215 atoms): 65 to 1,164 s each on 16 vCPUs (AMD EPYC).", "r²SCAN+rVV10 single point of a slab in our DFT code, 3 runs (75 to 215 atoms): 64 to 585 s each on 16 vCPUs (AMD EPYC).", "HSE06 band edges of BaTiO₃, at listed points and over the zone, in our DFT code (5 atoms): 12 s on 16 vCPUs (Intel Xeon).", "HSE06 band edges of Bi₂Te₃, at listed points and over the zone, in our DFT code (5 atoms): 14 s on 16 vCPUs (AMD EPYC).", "HSE06 band edges of Bi₂Te₃ over the zone, without and with spin–orbit coupling, each started from r²SCAN, in our DFT code (5 atoms): 174 s on 16 vCPUs (Intel Xeon)."]}